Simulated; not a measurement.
{"reaction": "MoH(NH2)Cp2 + NH3 → Mo(NH2)2Cp2 + H2", "what": "Protolysis in the gas: the NH2 of NH3 takes the place of H on Mo, and that leaves with its H.", "abbreviations": {"Cp": "cyclopentadienyl, C5H5"}, "about": "One reaction of two uncharged molecules in the gas. The first is a precursor for atomic layer or chemical vapour deposition, a fragment of one or the product of its earlier exchanges, and the other a co-reactant, etchant, by-product or radical that it may meet. Such reactions run where doses overlap, and are only analogues of those on a surface. The reaction was listed by rule, so the same pair may react faster in another way, and its molecules may never have been made. Each is taken as a monomer, though some, such as BH3 and many of Al's, dimerise. Formulas show which atoms are joined, and no multiple bonds.", "method": {"program": "PySCF 2.15.1, in Gaussian basis sets with density fitting. Elements beyond Kr have scalar-relativistic core potentials, and lighter ones no relativity.", "search": "The learned potential OrbMol-v2 searched each molecule's shapes, conformers and spins. It sought the path from random guesses with the bonds half made, and by drawing the free molecules together, and followed each saddle down on both sides. Isomers of one complex are taken to interconvert freely.", "structures": "The lowest few forms of each molecule and the lowest path's saddles were relaxed in ωB97X-D3(BJ), in def2-TZVP with def2-SVP on C and H. So were that path's intermediates, and the reactants' complex and the deepest one where the potential binds them by over 34 kJ/mol, in one whole spin. That functional also gave the harmonic vibrations (by finite differences), the dipoles, the Mayer bond orders and the Hirshfeld charges, whose free atoms are spherical, spin-restricted Hartree–Fock ones.", "energies": "Single points on those structures in def2-TZVPD, with no counterpoise correction. ωB97M-V is the main method, and each molecule has the spin that is lowest in it. Open shells are unrestricted, and so is a singlet saddle, pair's complex or molecule with a partly filled d shell, where ωB97X-D3(BJ) finds that lower. Those states were tested for stability only in that functional, from which the others start. The d⁰ molecules of Cr, Ru and Os were tested too, unless a doubt says otherwise, but are taken as open shells only where all four functionals prefer that by 8 kJ/mol or more, since exact exchange favours it. Other singlet molecules are restricted and untested. r²SCAN has no exact exchange, and usually puts barriers too low. Spin–orbit coupling is left out, but for the levels of free O, OH and halogen atoms, which are from separate first-order PBE0 runs in our DFT code.", "thermal_terms": "Ideal gases at 1 bar, of rigid rotors with unscaled harmonic vibrations, each in one conformer. The entropy of modes under about 100 cm⁻¹ is damped by Grimme's formula. All the methods share these terms.", "rates": "Transition-state theory from the free reactants over each saddle, with Eckart's tunnelling. That is in series with their meeting, as hard spheres 5 Å across, and with the products' parting, by detailed balance with such a meeting (or for a single product, with its falling apart at kT/h). They're forward rates, in the limit of high pressure, with any complex in a steady state. An error of 10 kJ/mol changes one eightfold at 300 °C. The shared entropies' error can be tenfold too, and isn't in the spread."}, "known_errors": ["Against measurements on small molecules, ωB97M-V missed three of our five marks. Its reaction enthalpies are off by 7 kJ/mol on average (8%) in 27 cases with no transition metal, which passed, and by 20 (24%) in 14 with one, which missed. Its 16 rates of abstraction are off threefold on average, which passed. Its 12 other rates are off twentyfold, and their changes between like cases by 106%, which missed. The worst are its only two of transition metals: Ti(NMe2)4 with NH3 is ten million times too slow, for no known reason, and Fe(CO)4 with H2, which changes spin, 20,000 times too fast. Its 20 activation energies are off by 7 kJ/mol (42%), which missed. In that order CCSD(T), which lacks that Ti case, is off by 6%, 16%, elevenfold, eightfold and 21%. Four more cases have no calculated rate. Nearly all the rates are of silanes and germanes, and none is of Mo, W, Ru, Rh or Ir, nor of an exchange between centres, a silylation, an addition to an oxo or a transfer of O.", "In 47 random cases with a rate, most of them small, a separate search from other random starts gave one over ten times higher in 1 (2%), by 300,000 times, and over ten times lower in 2.", "DFT refines only the potential's lowest saddle for a stage, unless that fails. "], "molecules": {"MoH(NH2)Cp2": {"spin": "singlet", "reacting_bonds": ["Mo–H 1.66 Å, order 0.82"], "charges_e": ["Mo +0.47"], "dipole_D": 2.04, "symmetry_number": 1}, "NH3": {"spin": "singlet", "reacting_bonds": ["H–N 1.01 Å, order 1.00"], "dipole_D": 1.7, "symmetry_number": 3}, "Mo(NH2)2Cp2": {"spin": "singlet", "reacting_bonds": ["Mo–N 2.07 Å, order 1.00"], "charges_e": ["Mo +0.58"], "dipole_D": 2.5, "symmetry_number": 2}, "H2": {"spin": "singlet", "reacting_bonds": ["H–H 0.76 Å, order 1.00"], "dipole_D": 0.0, "symmetry_number": 2}}, "reaction_enthalpy_at_298_K_kJ_mol": {"ωB97M-V": 60.2, "PW6B95-D3(BJ)": 55.0, "PBE0-D3(BJ)": 63.2, "r²SCAN-D4": 48.0, "range": "15.2 kJ/mol, 27% of their mean size", "signs": "agree"}, "of_which_zero_point_kJ_mol": -14.9, "reaction_entropy_at_298_K_J_mol_K": -41.9, "ωB97M-V_reaction_free_energy_at_1_bar_kJ_mol": {"100 °C": 75.8, "200 °C": 79.5, "300 °C": 82.8, "400 °C": 85.8}, "paths": [{"whole_spin": "singlet", "tries": 248, "path": "The lowest found. A lower one may exist.", "stages": [{"saddle_between": "the reactants' complex and the products' complex, by descents on the potential, whose saddle is like this one", "imaginary_mode_cm-1": "1196i", "enthalpy_over_the_free_reactants_at_298_K_kJ_mol": {"ωB97M-V": 185.7, "PW6B95-D3(BJ)": 190.2, "PBE0-D3(BJ)": 175.2, "r²SCAN-D4": 158.8, "range": "31.4 kJ/mol, 18% of their mean size", "signs": "agree"}, "of_which_zero_point_kJ_mol": -7.3, "entropy_at_298_K_J_mol_K": -146.0, "parting": ["Mo–H 1.85 Å, order 0.44", "H–N 1.40 Å, order 0.33"], "forming": ["Mo–N 2.10 Å, order 0.65", "H–H 0.99 Å, order 0.48"], "other_bonds_between_the_two": ["Mo–H 1.88 Å, order 0.20"], "charge_on_the_first_reactants_atoms_e": 0.03, "structure_Å": "Mo 0.00 0.00 0.00; C 0.79 -0.95 1.81; H 1.82 -1.31 1.84; C -0.36 -1.72 1.44; H -0.37 -2.75 1.09; C -1.50 -0.89 1.59; H -2.52 -1.16 1.32; C -1.08 0.38 2.05; H -1.74 1.24 2.19; C 0.33 0.37 2.18; H 0.96 1.18 2.55; C -4.08 -0.48 -0.53; H -5.07 -0.24 -0.14; C -3.62 -1.82 -0.89; H -4.21 -2.73 -0.80; C -2.33 -1.73 -1.32; H -1.72 -2.57 -1.67; C -1.87 -0.33 -1.22; H -1.41 0.07 -2.13; C -3.06 0.40 -0.75; H -3.10 1.48 -0.58; H 1.67 0.77 -0.15; N 0.83 -1.05 -1.41; H 1.81 -1.08 -1.62; H 0.33 -1.72 -1.99; N -0.22 1.99 -0.62; H 1.07 1.45 -0.54; H -0.02 2.81 -0.07; H -0.85 2.22 -1.39"}]}], "rates": {"°C": [100, 200, 300, 400], "log10_rate_constant_cm3_per_molecule_and_s": {"ωB97M-V": [-39.6, -34.1, -30.4, -27.8], "PW6B95-D3(BJ)": [-40.2, -34.6, -30.8, -28.2], "PBE0-D3(BJ)": [-38.1, -32.9, -29.5, -27.0], "r²SCAN-D4": [-35.8, -31.1, -28.0, -25.7], "range": [4.4, 3.5, 2.8, 2.5]}, "ωB97M-V_log10_chance_per_collision": [-30.3, -24.9, -21.3, -18.7], "ωB97M-V_limited_at_300_°C_by": "a saddle", "ωB97M-V_tunnelling_factor_at_the_highest_saddle": [2.9, 1.9, 1.5, 1.3]}, "run_times": ["search over shapes, conformers and spins, with the learned potential OrbMol-v2, 2 runs (25 to 27 atoms): 219 to 406 s each on 16 vCPUs (AMD EPYC).", "ωB97X-D3(BJ) relaxations and vibrations, and single points in four functionals, in PySCF (25 atoms): 4,448 s on 8 vCPUs (AMD EPYC).", "search over shapes, conformers and spins, with the learned potential OrbMol-v2, 2 runs (2 to 4 atoms): 12 s each on 4 vCPUs (AMD EPYC, Intel Xeon).", "ωB97X-D3(BJ) relaxations and vibrations, and single points in four functionals, in PySCF, 2 runs (2 to 4 atoms): 8 to 16 s each on 4 vCPUs (AMD EPYC).", "ωB97X-D3(BJ) relaxations and vibrations, and single points in four functionals, in PySCF (27 atoms): 8,180 s on 16 vCPUs (AMD EPYC).", "search for a reaction's path, with the learned potential OrbMol-v2, 2 runs (29 atoms): 1,749 to 3,049 s each on 16 vCPUs (AMD EPYC, Intel Xeon).", "ωB97X-D3(BJ) saddle search and vibrations, and single points in four functionals, in PySCF (29 atoms): 2,257 s on 16 vCPUs (AMD EPYC)."]}